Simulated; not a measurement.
{"property": "binding of a point defect to a dislocation", "host": "Ta", "host_structure": "bcc", "dislocation": "1/2⟨111⟩ screw dislocation", "burgers_vector": "1/2⟨111⟩, 2.84 Å long", "line": "⟨111⟩", "defect": "Cu in place of Ta", "series": ["Substitutes for Ta, and its vacancy, at the 1/2⟨111⟩ screw dislocation in Ta, by defect", "Cu in place of Ta at the dislocations of Ta, by dislocation", "Substitutional Cu at the 1/2⟨111⟩ screw dislocation in bcc elements, by host"], "definition": "The defect's energy in the perfect crystal less that at its best place found at the core, each over the same cell without it, so that a positive value means attraction. The defect is defined by the atoms added and removed, and may take any shape.", "cell": "A periodic cell of 405 atoms, 8.5 Å long along the line, has two straight dislocations of opposite sign. Each lies 20 Å from the nearest other, and the cell was strained to cancel its mean normal stresses across the line, which leaves shear stresses of up to 0.2 GPa. One dislocation takes the defect.", "method": "Plane-wave PAW DFT in our DFT code, at 0 K, with no vibrations or spin–orbit coupling. Every run has a cutoff of 330 eV (the middle of its fade, and below the program's default for many elements), with our DFT code's larger frozen core for Ta, and Gaussian smearing of 0.25 eV. PBEsol relaxed the structures, at its own lattice. The values in r²SCAN and RPBE are single points on those, scaled to each one's own volume. Each supercell's energy follows our DFT code's search for lower electronic states, magnetic ones included. The reference is a perfect supercell of 216 atoms with the same length along the line. Forces are under 0.02 eV/Å, with the atoms over 11 Å across the line from the defect held, on a 1×1×2 k-mesh that is shifted by a quarter step. Half-shifted meshes of 2×2×7 and 3×3×7 in the two cells, run from the same moments with no new search, change PBEsol's binding by -0.02 eV, which is added to each method's value. They also decide between places within 0.08 eV.", "search": "At the core the learned potential PET-MAD made 29 relaxations, from unlike sites and from random leaps. DFT relaxed 4 structures: the lowest of those and some sites picked for their strain or bonding. The perfect crystal was searched likewise, with 1 in DFT.", "known_errors": "This kind of calculation narrowly missed its check against measurements. r²SCAN gave 9 of 13 bindings within a factor of 1.5 (median error 18%), while H in Al, N in Fe, O in Ta and Ag in Al were 36 to 70% too weak. Differences between like cases had 13 of 16 signs right, but a median error of 53%, where 50% was allowed. That covers only the hosts Al, Fe, Ni, Cu, Ag, Ta and W. In a test with embedded-atom potentials, this cell bound a vacancy 1% more strongly in W and 7% more strongly in Fe than a cell over twice as wide. In 5 DFT repeats, a line at least half as long again changed the binding by 0.015 eV (3%) on average. In 11 random cases, a search twice as wide and from another seed changed none by over 0.03 eV (3%). On nine bindings in Al, Cu, Mo and W, eight of them in smaller cells, r²SCAN in VASP differed by 0.012 eV (2%) on average, and by at most 0.035 eV (9%). On 27 in Al, Nb and Ta it differed by 0.029 eV (4%) on average, and most for Fe, whose moments differed too: by 0.12 eV (14%) in Ta, and by 0.23 eV in Nb, where our DFT code found no binding. In 58 tests of r²SCAN, PBEsol and RPBE on small cells, these settings gave forces within 0.5% of those at 600 eV with the default cores.", "binding_energy_eV": {"PBEsol": 0.25, "r²SCAN": 0.27, "RPBE": 0.25}, "agreement": "All find attraction. They span 0.02 eV, or 8% of their mean size.", "by_place": {"about": "PBEsol's binding at each unlike place that it relaxed, on the relaxations' mesh, plus the finer meshes' change of the best place's binding. So the other rows can be 0.1 eV off.", "columns": ["x from the core's middle (Å)", "y", "the clean site's volume (% over the crystal's)", "nearest atoms", "binding (eV)"], "rows": [[2.6, 1.5, 0.6, "12 Ta at 2.68–3.25 Å", 0.25], [-0.2, 1.5, 2.5, "11 Ta at 2.71–3.36 Å", 0.13], [-1.5, -5.7, -0.3, "13 Ta at 2.76–3.37 Å", -0.02], [-9.6, -10.2, 0.1, "14 Ta at 2.82–3.32 Å", -0.03, "between the dislocations"]]}, "structures_in_PBEsol": {"about": "Of the main states. Atoms are given in Å from the guest, with z along the line, and at the core y normal to {110}. The crystal's nearest neighbours are 2.84 Å apart. A Löwdin charge depends on its basis, and suits only a comparison of the two places.", "clean_core": {"atoms_unlike_the_crystal's_by_common_neighbour_analysis_in_2.84_ang_of_line": {"other": 3}}, "at_the_core": {"ang_from_the_core's_middle": 3.1, "clean_site's_Voronoi_volume_percent_over_the_crystal's": 0.6, "nearest_atoms": "12 Ta at 2.68–3.25 Å", "ang_off_its_site": 0.13, "host_atoms_that_moved_over_0.3_bonds": 0, "Lowdin_charge_e": 0.67, "moment_added_to_the_cell_muB": 0.0, "atoms": ["Cu 0.00 0.00 0.00", "Ta 2.55 -0.09 0.84", "Ta 1.21 2.25 -0.83", "Ta -0.17 -0.06 2.77", "Ta -0.14 -0.11 -2.77", "Ta -2.78 -0.06 -0.34", "Ta -1.45 -2.37 0.37", "Ta -1.48 2.16 1.30", "Ta 1.12 -2.37 -1.30", "Ta -1.48 2.20 -1.54", "Ta 1.16 -2.38 1.54", "Ta 2.54 -0.09 -2.01", "Ta 1.21 2.25 2.02", "Ta -1.56 -2.52 -2.51", "Ta -2.96 -0.09 2.53"]}, "in_the_perfect_crystal": {"nearest_atoms": "14 Ta at 2.82–3.29 Å", "ang_off_its_site": 0.0, "host_atoms_that_moved_over_0.3_bonds": 0, "Lowdin_charge_e": 0.68, "moment_added_to_the_cell_muB": 0.0, "atoms": ["Cu 0.00 0.00 0.00", "Ta 1.33 -2.30 -0.94", "Ta -1.33 2.30 0.94", "Ta -2.66 0.00 -0.94", "Ta 2.66 0.00 0.94", "Ta 1.34 2.30 -0.95", "Ta -1.34 -2.30 0.95", "Ta 0.00 0.00 -2.83", "Ta 0.00 0.00 2.83", "Ta -1.34 -2.32 -1.90", "Ta 1.34 2.32 1.90", "Ta 1.34 -2.33 1.90", "Ta -1.34 2.33 -1.90", "Ta 2.68 0.00 -1.91", "Ta -2.68 0.00 1.91"]}}, "run_times": ["PBEsol relaxation of the host alone in the dipole's cell, with a search for lower electronic states, in our DFT code (405 atoms): 93 s on one H100.", "a search of a defect's sites and shapes, with the learned potential PET-MAD, 2 runs (216 to 405 atoms): 48 to 110 s each on 16 vCPUs (AMD EPYC).", "PBEsol relaxation of the defect in the dipole's cell, with a search for lower electronic states, in our DFT code, 4 runs (405 atoms): 87 to 89 s each on one H100.", "PBEsol single point of the host alone in the dipole's cell, on a finer mesh, in our DFT code (405 atoms): 29 s on one H200.", "PBEsol single point of the defect in the dipole's cell, on a finer mesh, in our DFT code (405 atoms): 33 s on one H100.", "r²SCAN single point of the defect in the dipole's cell, with a search for lower electronic states, in our DFT code (405 atoms): 127 s on one H100.", "r²SCAN single point of the host alone in the dipole's cell, with a search for lower electronic states, in our DFT code (405 atoms): 117 s on one H200.", "RPBE single point of the defect in the dipole's cell, with a search for lower electronic states, in our DFT code (405 atoms): 72 s on one H100.", "RPBE single point of the host alone in the dipole's cell, with a search for lower electronic states, in our DFT code (405 atoms): 63 s on one H200.", "PBEsol relaxation of the host alone in the perfect supercell, with a search for lower electronic states, in our DFT code (216 atoms): 680 s on 16 vCPUs (AMD EPYC).", "PBEsol relaxation of the defect in the perfect supercell, with a search for lower electronic states, in our DFT code (216 atoms): 2,817 s on 16 vCPUs (Intel Xeon).", "PBEsol single point of the host alone in the perfect supercell, on a finer mesh, in our DFT code (216 atoms): 20 s on one H200.", "PBEsol single point of the defect in the perfect supercell, on a finer mesh, in our DFT code (216 atoms): 20 s on one H100.", "r²SCAN single point of the defect in the perfect supercell, with a search for lower electronic states, in our DFT code (216 atoms): 43 s on one H100.", "r²SCAN single point of the host alone in the perfect supercell, with a search for lower electronic states, in our DFT code (216 atoms): 1,587 s on 16 vCPUs (AMD EPYC).", "RPBE single point of the defect in the perfect supercell, with a search for lower electronic states, in our DFT code (216 atoms): 26 s on one H100.", "RPBE single point of the host alone in the perfect supercell, with a search for lower electronic states, in our DFT code (216 atoms): 688 s on 16 vCPUs (AMD EPYC)."]}